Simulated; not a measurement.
{"material": "amorphous La₅₈Si₄₂ oxynitride with 10% N", "family": "silicate, aluminate and oxynitride glasses", "design": {"Al": 0, "Mg": 0, "Sr": 0, "La": 58, "Y": 0, "Sc": 0, "Ta": 0, "Ti": 0, "nitrogen": 10}, "nominal_atomic_percent": {"La": 22.07, "Si": 15.98, "O": 55.76, "N": 6.2}, "method": "One small cell of this glass, which a learned potential quenched from the melt. r²SCAN in the DFT code relaxed the atoms without spin, in a cell whose volume the potential had set, and HSE06 was run on the result. A gap lies between a cell's highest filled and lowest empty levels at Γ, so tail and defect states count. The formation energy is from the elements' crystals and O₂ and N₂ molecules, with no correction. The quench is many orders of magnitude faster than any real melt's, and the glass has no hydrogen or pores, so a deposited film may be denser or lighter. This composition may crystallise, unmix or lose nitrogen when it is really melted.", "check_against_measurements": "None of these values has been checked against measurements.", "atoms_in_the_cell": {"La": 17, "N": 5, "O": 44, "Si": 13}, "shows_crystalline_order": false, "formation_energy_ev_per_atom": -3.203, "r2scan_gap_ev": 3.323, "hse06_gap_ev": 4.492, "relaxation": {"converged": true, "steps": 9, "energy_change_ev": -0.157, "largest_force_left_ev_per_angstrom": 0.056}, "structure_from_the_learned_potential": {"cubic_cell_side_angstrom": 10.562, "positions_angstrom": {"La": [[10.412, 6.111, 5.185], [8.449, 0.027, 9.857], [5.51, 7.559, 8.297], [6.232, 3.048, 8.693], [4.314, 5.424, 1.046], [8.066, 5.72, 0.271], [8.779, 2.686, 4.942], [0.924, 3.501, 2.284], [1.469, 9.341, 7.729], [2.105, 9.897, 0.971], [2.167, 2.499, 6.2], [9.394, 8.924, 2.661], [1.303, 5.203, 8.989], [7.754, 9.789, 6.127], [3.591, 8.782, 4.36], [5.737, 1.204, 2.268], [6.604, 6.717, 4.608]], "N": [[4.155, 5.899, 5.262], [8.802, 4.54, 8.449], [8.198, 1.755, 7.956], [7.971, 7.123, 7.48], [2.0, 1.809, 0.329]], "O": [[0.553, 8.171, 0.904], [1.092, 1.886, 4.115], [9.568, 1.137, 1.331], [4.516, 10.306, 0.799], [5.453, 5.193, 3.094], [7.638, 7.193, 2.163], [3.445, 9.499, 9.131], [3.27, 3.929, 9.689], [6.071, 9.956, 9.05], [5.725, 7.509, 0.396], [10.219, 4.225, 4.018], [4.349, 2.85, 1.268], [10.518, 2.703, 9.334], [0.444, 10.512, 9.759], [8.616, 8.105, 4.675], [1.188, 9.901, 3.17], [5.681, 8.5, 6.047], [6.646, 1.295, 5.115], [1.847, 4.979, 6.558], [7.232, 9.679, 1.509], [2.794, 7.638, 2.163], [2.063, 7.54, 5.855], [1.809, 1.303, 8.117], [0.319, 6.805, 3.032], [0.153, 7.139, 8.204], [9.221, 3.832, 1.155], [6.15, 4.762, 10.367], [3.322, 6.588, 7.959], [4.32, 0.574, 4.279], [5.488, 8.361, 3.026], [6.241, 5.168, 7.543], [4.444, 1.509, 9.562], [9.424, 9.356, 7.789], [1.65, 10.46, 5.686], [9.67, 0.208, 4.633], [7.731, 2.409, 2.815], [1.551, 5.665, 0.826], [2.879, 4.512, 3.196], [7.3, 1.989, 0.309], [8.7, 7.951, 9.919], [4.691, 3.141, 4.55], [10.368, 3.01, 6.761], [8.194, 5.05, 5.743], [4.493, 1.841, 6.753]], "Si": [[2.946, 6.225, 6.389], [5.067, 1.675, 5.269], [3.476, 2.52, 10.504], [9.217, 7.818, 8.382], [6.424, 8.245, 1.683], [9.387, 2.945, 8.089], [4.667, 10.414, 9.725], [8.51, 2.377, 1.375], [1.033, 1.464, 9.534], [7.849, 5.425, 7.331], [4.233, 4.678, 4.078], [1.328, 7.012, 1.771], [0.736, 0.32, 4.397]]}}, "structure_relaxed_by_dft": {"cubic_cell_side_angstrom": 10.562, "positions_angstrom": {"La": [[10.421, 6.129, 5.185], [8.44, 0.032, 9.872], [5.557, 7.46, 8.335], [6.21, 3.04, 8.651], [4.277, 5.469, 1.019], [8.057, 5.732, 0.283], [8.836, 2.666, 4.941], [0.939, 3.519, 2.268], [1.467, 9.34, 7.767], [2.121, 9.913, 0.984], [2.148, 2.484, 6.197], [9.376, 8.914, 2.67], [1.206, 5.126, 8.953], [7.73, 9.789, 6.139], [3.562, 8.775, 4.326], [5.762, 1.275, 2.279], [6.597, 6.675, 4.636]], "N": [[4.154, 5.807, 5.284], [8.828, 4.519, 8.472], [8.18, 1.749, 7.902], [7.99, 7.085, 7.552], [2.004, 1.804, 0.334]], "O": [[0.543, 8.208, 0.923], [1.007, 1.868, 4.118], [9.556, 1.126, 1.3], [4.522, 10.365, 0.819], [5.424, 5.21, 3.046], [7.624, 7.21, 2.182], [3.409, 9.515, 9.206], [3.227, 3.923, 9.65], [6.055, 9.963, 9.057], [5.701, 7.545, 0.434], [10.265, 4.238, 4.026], [4.37, 2.889, 1.206], [10.489, 2.655, 9.356], [0.453, 10.508, 9.757], [8.608, 8.06, 4.706], [1.208, 9.871, 3.227], [5.707, 8.428, 6.083], [6.658, 1.288, 5.108], [1.806, 5.016, 6.583], [7.22, 9.695, 1.54], [2.795, 7.599, 2.117], [2.145, 7.562, 5.886], [1.827, 1.318, 8.129], [0.328, 6.826, 3.029], [0.165, 7.162, 8.281], [9.262, 3.829, 1.136], [6.119, 4.912, 10.25], [3.365, 6.56, 7.97], [4.304, 0.553, 4.325], [5.48, 8.376, 3.063], [6.288, 5.11, 7.414], [4.425, 1.512, 9.512], [9.424, 9.352, 7.791], [1.583, 10.489, 5.733], [9.634, 0.158, 4.608], [7.777, 2.42, 2.806], [1.482, 5.674, 0.8], [2.878, 4.499, 3.164], [7.307, 2.031, 0.295], [8.703, 8.021, 9.956], [4.743, 3.098, 4.421], [10.408, 3.014, 6.794], [8.283, 5.04, 5.745], [4.515, 1.951, 6.721]], "Si": [[2.967, 6.2, 6.41], [5.084, 1.68, 5.251], [3.47, 2.524, 10.469], [9.221, 7.833, 8.427], [6.407, 8.264, 1.713], [9.384, 2.917, 8.091], [4.662, 10.426, 9.742], [8.528, 2.386, 1.356], [1.043, 1.46, 9.541], [7.895, 5.403, 7.329], [4.238, 4.649, 4.044], [1.306, 7.023, 1.746], [0.696, 0.299, 4.415]]}}, "run_times": ["a learned potential's quench at 7 K/ps in LAMMPS, 4 melts to a run, 4 runs (400 to 402 atoms): 3,733 to 4,779 s each on 4 vCPUs (AMD EPYC).", "a learned potential's quench of 6 small cells in LAMMPS (79 atoms): 173 s on 4 vCPUs (AMD EPYC).", "r²SCAN relaxation, 6 runs (79 to 84 atoms): 39 to 225 s each on 16 vCPUs (AMD EPYC, Intel Xeon).", "r²SCAN single point, 6 runs (79 to 84 atoms): 7 to 13 s each on 16 vCPUs (AMD EPYC).", "HSE06 single point, 6 runs (79 to 84 atoms): 21 to 40 s each on 16 vCPUs (AMD EPYC, Intel Xeon)."]}